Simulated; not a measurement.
{"material": "P4/nmm LaOCl(001) on P4mm PbTiO₃(100)", "family": "junctions of semiconductors and insulators", "design": {"substrate": "PbTiO3", "film": "LaOCl", "fit": 1}, "method": "One abrupt interface between two stoichiometric slabs in vacuum, at 0 K, with the film strained to the substrate. Indices are on the axes of each space group's standard setting. Each crystal was relaxed beforehand in r²SCAN+rVV10 in VASP. The learned potential PET-MAD ranked its faces and endings, and with D3 chose the arrangement, and but for magnetic metals and some other magnets set the film's thinning and inner displacements and each slab's far face, which DFT holds as they are. r²SCAN+rVV10 in our DFT code (PAW, 480 eV, dipole correction) relaxed up to 6 Å on each side of the interface, and the same atoms of each slab alone, for up to three pairs of endings. The values are those of the pair with the highest work of separation less the cost of its two cuts, which is the potential's less what the bare slabs gain in DFT. Band edges are those of the unstrained bulk crystals in HSE06, plus any spin–orbit shift from r²SCAN in VASP, lined up by the atoms' potentials in each slab's middle, and followed to the interface along any field there.", "check_against_measurements": {"summary": "The valence offsets were compared with published measurements on 103 pairs, whatever face was measured, and the conduction offsets on 40, many of them derived from measured gaps. They were 0.91 and 0.93 eV off (root mean square). Half of the valence offsets were within 0.38 eV, but 19 missed by over 1 eV, and the worst by 3.9 eV. Sorted afterwards, those with a face that is said to be made neutral by a partly filled plane, or with a warning of a field, did no better than predicting no change, and those with a gap of over 6 eV were about 1.2 eV off. The work and the dipole are unchecked. About a fifth of the library was added after this comparison: most of its magnets, ordered alloys and semimetals, every crystal of over 24 atoms, and those with Pr, Nd or a noble gas.", "properties": {"valence offset": {"bar": "missed, with a mean error in a change of 0.92 eV, against a bar of 0.35 and 1.76 for predicting no change", "least_change_taken_as_resolved": "0.95 eV"}, "conduction offset": {"bar": "missed, with a mean error in a change of 0.70 eV, against a bar of 0.35 and 1.42 for predicting no change", "least_change_taken_as_resolved": "0.95 eV"}}}, "warnings": ["Nothing tests how far the two crystals would react in time, or whether this interface could be grown. Other faces, endings or oxygen contents can give very different values."], "substrate": {"formula": "PbTiO3", "space_group": "P4mm", "lattice_lengths_A": [3.895, 3.895, 4.133], "face": "(100)", "cells_in_the_ending": 1, "outer_planes_before_relaxing": "TiO₂, PbO at 1.9 Å", "on_the_relaxed_bare_face": "each element's outermost atom lies at a depth of 0.0 Å for O, 0.2 Å for Ti and 1.8 Å for Pb", "hse06_gap_eV": 2.86, "r2scan_rvv10_gap_without_spin_orbit_coupling_eV": 2.0, "spin_orbit_coupling_included": true, "bare_ionisation_energy_eV": 6.12, "bare_electron_affinity_eV": 3.27}, "film": {"formula": "LaOCl", "space_group": "P4/nmm", "lattice_lengths_A": [4.099, 4.099, 6.889], "face": "(001)", "cells_in_the_ending": 1, "outer_planes_before_relaxing": "Cl, La at 1.3 Å, O₂ at 2.5 Å", "on_the_relaxed_bare_face": "each element's outermost atom lies at a depth of 0.0 Å for Cl, 1.4 Å for La and 2.7 Å for O", "note": "The lattice lengths are the unstrained crystal's, and the bare levels the strained film's.", "hse06_gap_eV": 5.6, "r2scan_rvv10_gap_without_spin_orbit_coupling_eV": 4.47, "spin_orbit_coupling_included": true, "bare_ionisation_energy_eV": 8.02, "bare_electron_affinity_eV": 2.42}, "fit": "1 cell of LaOCl(001) on 1 of PbTiO₃(100), with [010] along [010], in 16.1 Å² and 43 atoms; the film is strained by +0.8% and −5.0% in the plane and +2.6% along its normal", "values": {"valence_offset_eV": -2.59, "conduction_offset_eV": 0.16, "work_of_separation_J_per_m2": 0.63, "shortest_distance_across_A": 2.64, "interface_dipole_eV": -0.69, "alignment": "straddling (type I), with the lower conduction edge in PbTiO₃ and the higher valence edge in PbTiO₃"}, "standard_errors": {}, "definitions": {"valence_offset_eV": "The film's valence edge less the substrate's.", "conduction_offset_eV": "The film's conduction edge less the substrate's.", "work_of_separation_J_per_m2": "The energy to part the interface into two relaxed slabs, with the film still strained.", "shortest_distance_across_A": "The shortest distance between an atom of the substrate and one of the film.", "interface_dipole_eV": "How far joining raises the film's levels against the substrate's, from where a common vacuum level puts them."}, "search": ["the learned potential PET-MAD, with D3's dispersion, relaxed 32 placings of 2 pairs of endings, and has a work of separation of 0.77 J/m² for this one", "PbTiO₃ ends, before relaxing and in one cell of its face, in TiO₂, PbO at 1.9 Å", "LaOCl ends, before relaxing and in one cell of its face, in Cl, La at 1.3 Å, O₂ at 2.5 Å"], "other_endings": ["in the same DFT with PbTiO₃ ending in PbO, TiO₂ at 1.9 Å, which ranks 0.37 J/m² behind: valence offset −3.12 eV, conduction offset −0.38 eV, dipole −0.23 eV and work of separation 0.26 J/m², with a bare ionisation energy of 5.13 eV for PbTiO₃ and Cl–Pb nearest across (its joined cell's furthest atom, of Pb, moved 0.17 Å)"], "bonding": "shortest distance across 2.64 Å (Cl–Ti, the film's atom first); contacts within 1.17 times their covalent radii and 0.7 Å of both atoms' shortest: Cl–Ti 6.2 per nm² at 2.64 Å", "structure": {"cell_A": [[3.895, 0.0, 0.0], [0.0, 4.133, 0.0], [0.0, 0.0, 53.76]], "symbols": "Pb O Ti O O Pb O Ti O O Pb O Ti O O Pb O Ti O O Pb O Ti O O Cl La O O La Cl Cl La O O La Cl Cl La O O La Cl", "substrate_atoms": 25, "positions_from_the_learned_potential_A": [[0.01, 3.96, 7.22], [1.95, 2.58, 7.21], [1.95, 2.21, 9.05], [1.94, 0.44, 9.07], [3.89, 2.58, 9.09], [0.01, 4.12, 11.08], [1.94, 2.56, 11.06], [1.95, 2.23, 12.99], [1.95, 0.44, 12.99], [0.0, 2.54, 12.99], [0.0, 0.02, 14.94], [1.95, 2.54, 14.94], [1.95, 2.23, 16.89], [1.95, 0.44, 16.89], [0.0, 2.54, 16.89], [0.0, 0.02, 18.84], [1.95, 2.54, 18.84], [1.95, 2.22, 20.76], [1.95, 0.46, 20.77], [0.0, 2.55, 20.77], [0.0, 0.04, 22.86], [1.95, 2.53, 22.72], [1.95, 2.22, 24.57], [1.95, 0.46, 24.65], [0.0, 2.5, 24.67], [0.01, 0.45, 46.55], [1.96, 2.51, 45.11], [0.02, 2.51, 43.84], [1.97, 0.45, 43.87], [0.02, 0.45, 42.61], [1.96, 2.51, 41.23], [0.01, 0.45, 39.39], [1.96, 2.51, 38.04], [0.01, 2.51, 36.76], [1.96, 0.45, 36.8], [0.01, 0.45, 35.52], [1.96, 2.51, 34.17], [0.01, 0.45, 32.33], [1.96, 2.51, 30.97], [0.02, 2.51, 29.7], [1.96, 0.45, 29.73], [0.02, 0.45, 28.46], [1.96, 2.51, 27.17]], "relaxed_positions_A": [[0.01, 3.96, 7.22], [1.95, 2.58, 7.21], [1.95, 2.21, 9.05], [1.94, 0.44, 9.07], [3.89, 2.58, 9.09], [0.01, 4.12, 11.08], [1.94, 2.56, 11.06], [1.95, 2.23, 12.99], [1.95, 0.44, 12.99], [0.0, 2.54, 12.99], [0.0, 0.02, 14.94], [1.95, 2.54, 14.94], [1.95, 2.23, 16.89], [1.95, 0.44, 16.89], [0.0, 2.54, 16.89], [0.0, 0.02, 18.84], [1.95, 2.54, 18.84], [1.95, 2.23, 20.75], [1.95, 0.46, 20.78], [0.0, 2.55, 20.78], [0.0, 0.05, 22.84], [1.95, 2.53, 22.73], [1.95, 2.23, 24.56], [1.95, 0.47, 24.66], [0.0, 2.52, 24.68], [0.01, 0.45, 46.57], [1.96, 2.51, 45.12], [0.02, 2.52, 43.85], [1.96, 0.45, 43.89], [0.01, 0.45, 42.62], [1.96, 2.51, 41.25], [0.01, 0.45, 39.41], [1.96, 2.51, 38.05], [0.01, 2.51, 36.78], [1.96, 0.45, 36.81], [0.01, 0.45, 35.54], [1.96, 2.51, 34.18], [0.01, 0.45, 32.34], [1.96, 2.51, 30.98], [0.01, 2.51, 29.71], [1.96, 0.45, 29.74], [0.01, 0.45, 28.47], [1.96, 2.52, 27.19]], "largest_force_eV_per_A": 0.027}, "run_times": ["structure search with the learned potential PET-MAD and D3 (43 atoms): 76 s on 16 vCPUs (Intel Xeon).", "r²SCAN+rVV10 potentials and edges of a bulk crystal in our DFT code, 2 runs (5 to 6 atoms): 4 to 6 s each on 16 vCPUs (AMD EPYC).", "HSE06 band edges of a bulk crystal in our DFT code, 2 runs (5 to 6 atoms): 8 to 10 s each on 16 vCPUs (AMD EPYC).", "r²SCAN+rVV10 relaxation of a slab in our DFT code, 5 runs (18 to 43 atoms): 16 to 113 s each on 16 vCPUs (AMD EPYC, Intel Xeon).", "r²SCAN+rVV10 single point of a slab in our DFT code, 5 runs (18 to 43 atoms): 12 to 53 s each on 16 vCPUs (AMD EPYC, Intel Xeon)."]}